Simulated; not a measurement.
{"property": "nucleation of a metal on a surface: a small cluster, flat against heaped", "metal": "Zn", "atoms": 6, "substrate": "β-Si₃N₄(10-10) with 4.5 NH₂ and 4.5 NH per nm²", "series": ["Zn clusters on β-Si₃N₄(10-10) with 4.5 NH₂ and 4.5 NH per nm², by the number of atoms", "Clusters of 6 atoms on β-Si₃N₄(10-10) with 4.5 NH₂ and 4.5 NH per nm², by the metal", "Clusters of 6 Zn atoms, by the substrate"], "slab": "The slab was cut from the bulk crystal, with six planes of Si. Its lowest layers are held at the bulk's places, and their cut bonds are capped with H. Its top was annealed with the learned potential PET-MAD-S 1.6, and r²SCAN+rVV10 then chose among several forms. Its cell has 120 atoms.", "method": "Plane-wave PAW DFT, with a dipole correction, a 2×2 k-mesh and 0.03 eV of Gaussian smearing, from which the energies are extrapolated to none. r²SCAN+rVV10 (cutoff 510 eV) chose the structures. PBEsol (510 eV) and rev-vdW-DF2 (510 eV) relaxed those again wherever they give a value, with no wider search. All are on r²SCAN+rVV10's lattice. HSE06+D3(BJ) (510 eV) gives single points on r²SCAN+rVV10's structures. In the DFT code each final energy had a search for lower electronic states with collinear spins, which doesn't try every magnetic order. There is no spin–orbit, zero-point or thermal term, and no vibrations were calculated. The free atom is in each method's lowest state, which needn't be the real atom's.", "search": "The learned potentials PET-MAD-S v1.6.0 and PET-OMat-S v1.0.0 (with D3) and a third one relaxed 490 random, grown and altered starts, and any that split or came within 4.3 Å of its periodic image was dropped. r²SCAN+rVV10 at 450 eV on a 1×1 k-mesh shifted off Γ began to relax 20 of their low structures, and went on with 11, of which 4 had the full settings. A potential also chose some of the relaxations' steps, but every structure here ends on DFT's own forces (at most 0.06 eV/Å, or 0.08 in the other relaxed methods).", "definitions": "A cluster is heaped if an atom sits on top of others, or stands over 1.2 Å above one and clearly further from the slab, so an upright one counts. Any other is called flat, and can be tilted, puckered or even three-dimensional. Either may be a saddle. One under which a bond of the slab has parted counts apart, as reacted. Reactions, alloying and defects weren't searched for. But for their difference, the energies are of the lower of flat and heaped, and a positive binding is a gain.", "known_errors": "This method missed our own marks against measurements. In r²SCAN+rVV10, dimers' binding on metals had a median error of 47% (0.09 eV; always guessing the measured median gives 34%), too strong in 6 of 14, with the right sign in 10 of 11 changes over 0.1 eV. Lone atoms' binding, nearly all on metals, had a median error of 26% (0.53 eV; always guessing the measured median gives 15%), too strong in 21 of 26, with the right sign in 48 of 62 changes over 0.1 eV. Whether the flat cluster of six is the lower gave the observed wetting in 50 of 59 pairs, and wrongly said 'wets' in 9 and 'does not wet' in 0, while guessing that metals alone are wetted gets 50. No nitride, silica or passivated face was among these. A search of twice the effort from another seed, on 25 random pairs of this sort, ended over 0.1 eV lower for 8 of 129 structures and as much higher for 1 (by at most 1.2 eV, or 11% of that one's binding against free atoms). It found 6 forms that the first hadn't, and missed 3. With a denser mesh (and a metal one layer thicker) or a wider sheet, the binding per atom of 12 clusters of four against free atoms moved by at most 0.09 eV (2%). Heaped less flat moved by at most 0.11 eV (10% of its mean size), but for one case whose new search missed the lowest heap, by 2.0 eV.", "doubts": ["Some of these results are doubtful; see the notes after them."], "energies_eV": {"heaped less flat, for the whole cluster (positive if flat is lower)": {"r²SCAN+rVV10": -1.66, "PBEsol": -1.83, "HSE06+D3(BJ)": -1.06}, "binding per atom, against lone adatoms": {"r²SCAN+rVV10": 0.44, "PBEsol": 0.49, "rev-vdW-DF2": 0.19, "HSE06+D3(BJ)": 0.17}, "binding of the last atom, against a lone adatom": {"r²SCAN+rVV10": 0.5, "PBEsol": 0.55, "rev-vdW-DF2": 0.24}, "energy per atom over the bulk metal": {"r²SCAN+rVV10": 1.0, "PBEsol": 0.98, "rev-vdW-DF2": 0.72}, "binding per atom, against free atoms": {"r²SCAN+rVV10": 0.68, "PBEsol": 0.6, "rev-vdW-DF2": 0.39, "HSE06+D3(BJ)": 0.57}, "binding against two clusters, of 4 and 2 atoms": {"r²SCAN+rVV10": 0.72, "PBEsol": 0.81, "rev-vdW-DF2": 0.36, "HSE06+D3(BJ)": 0.22}, "binding against two clusters, of 3 and 3 atoms": {"r²SCAN+rVV10": 1.08, "PBEsol": 1.24, "rev-vdW-DF2": 0.89}}, "agreement_on_the_sign": {"heaped less flat, for the whole cluster (positive if flat is lower)": "all 3 methods agree", "binding per atom, against lone adatoms": "all 4 methods agree"}, "changes_of_form": ["In rev-vdW-DF2 the flat cluster came too near its periodic image.", "Of the flat structures that r²SCAN+rVV10 followed, 8 became heaped and 1 didn't converge. So the one that is given may be barely stable, or a saddle."], "structures_in_r²SCAN+rVV10": {"surface_cell_ang": [[11.56, 0.0], [-1.57, 11.45]], "flat": {"shape": "planar", "raised_atoms": 0, "distances_between_neighbours_ang": [2.53, 2.56, 2.61, 2.69, 2.81], "each_atom's_nearest_in_the_slab_ang": ["H 2.55", "H 2.64, N 2.66, H 2.72, H 2.76", "H 2.53, H 2.64, N 2.76", "N 2.23", "H 2.54, H 2.68, H 2.82", "H 2.57, H 2.69"], "heights_over_the_clean_slab's_highest_atom_but_H_ang": [1.06, 0.81, 0.7, 0.51, 0.77, 1.06], "largest_move_of_a_slab_atom_but_H_ang": 0.31, "bader_charge_e": 0.08, "atoms'_Hirshfeld_moments_muB": [0.2, 0.1, 0.0, 0.0, -0.1, -0.1], "moment_of_the_cell_muB": 0.0, "highest_filled_and_lowest_empty_level_on_the_mesh_from_the_vacuum_eV": [-3.05, -2.45], "binding_within_the_cluster_lifted_off_and_frozen_eV": 0.65, "binding_of_that_frozen_cluster_to_the_slab_eV": 1.77, "distance_to_its_periodic_image_ang": 4.8, "atoms_from_its_middle_ang": ["Zn 4.73 -4.32 0.24", "Zn 3.14 -2.16 -0.01", "Zn 1.15 -0.49 -0.11", "Zn -0.56 1.37 -0.31", "Zn -2.90 2.37 -0.05", "Zn -5.56 3.23 0.24"], "nearest_slab_atoms_ang": ["N 0.78 3.09 -0.78", "H 3.46 0.51 -0.39", "H -2.07 4.75 -0.36", "H 3.99 -4.83 -2.15", "H -4.73 2.80 -2.16", "H -0.52 -0.89 -2.11", "H 1.69 -2.82 -2.12", "H 1.64 2.87 -0.28", "H 0.28 3.89 -0.39", "N 5.18 -0.65 -0.80", "H -2.46 0.83 -2.19", "H -7.94 2.14 -0.37", "H 5.76 -1.42 -0.47", "N 3.08 1.37 -0.79", "N -0.06 2.09 -3.22", "H -6.08 0.19 -0.30", "H 7.65 -3.38 -0.42", "H -7.08 4.82 -2.10", "N -2.75 1.21 -3.09", "H -3.93 5.98 -0.51", "N -1.22 5.09 -0.79", "N 2.14 0.19 -3.19", "Si 0.99 3.28 -2.52", "N 7.35 -2.48 -0.80"]}, "heaped": {"shape": "three-dimensional", "raised_atoms": 2, "distances_between_neighbours_ang": [2.51, 2.52, 2.52, 2.61, 2.62, 2.64, 2.65, 2.66, 2.7, 2.79], "each_atom's_nearest_in_the_slab_ang": ["N 2.12, N 2.15", "H 2.81, H 2.83, H 3.14", "H 2.76, H 2.98, H 3.11", "H 3.34", "H 2.65, H 3.00", "N 4.21"], "heights_over_the_clean_slab's_highest_atom_but_H_ang": [0.74, 1.18, 1.2, 2.85, 1.17, 3.05], "largest_move_of_a_slab_atom_but_H_ang": 0.23, "bader_charge_e": -0.02, "atoms'_Hirshfeld_moments_muB": [0.0, 0.0, 0.0, 0.0, 0.0, 0.0], "moment_of_the_cell_muB": 0.0, "highest_filled_and_lowest_empty_level_on_the_mesh_from_the_vacuum_eV": [-4.65, -2.83], "binding_within_the_cluster_lifted_off_and_frozen_eV": 2.03, "binding_of_that_frozen_cluster_to_the_slab_eV": 2.06, "distance_to_its_periodic_image_ang": 7.2, "atoms_from_its_middle_ang": ["Zn 0.28 1.80 -0.96", "Zn -2.33 0.92 -0.52", "Zn -0.44 -0.72 -0.50", "Zn 1.62 -0.49 1.15", "Zn 1.52 -2.49 -0.53", "Zn -0.65 0.97 1.35"], "nearest_slab_atoms_ang": ["N 2.26 2.08 -1.67", "N 0.05 3.81 -1.69", "H 0.73 4.38 -1.18", "H 2.64 2.92 -1.25", "H 0.70 -1.92 -2.98", "H 2.87 1.30 -1.37", "H -0.87 4.18 -1.40", "H -1.42 -0.05 -2.98", "H -3.42 1.70 -3.01", "H 3.85 -0.80 -1.37", "H 2.83 -3.76 -2.98", "H 0.12 -5.13 -1.18", "H -1.96 -3.35 -1.16", "H -4.34 -1.42 -1.09", "Si 2.37 2.16 -3.44", "Si 0.16 4.06 -3.44", "N 1.30 0.98 -4.09"]}}, "states_in_HSE06+D3(BJ)": {"flat": {"moment_of_the_cell_muB": 0.0, "highest_filled_and_lowest_empty_level_on_the_mesh_from_the_vacuum_eV": [-2.89, -2.27]}, "heaped": {"moment_of_the_cell_muB": 0.0, "highest_filled_and_lowest_empty_level_on_the_mesh_from_the_vacuum_eV": [-4.6, -2.55]}, "clean slab": {"band_edges_from_the_vacuum_on_a_2x2_mesh_through_Gamma_eV": [-5.44, -0.76]}, "D3's_part_of_heaped_less_flat_which_can_jump_with_coordination_eV": 0.66}, "lone_adatom": {"binding_against_the_free_atom_eV": {"r²SCAN+rVV10": 0.24, "PBEsol": 0.11, "rev-vdW-DF2": 0.2, "HSE06+D3(BJ)": 0.4}, "in_r²SCAN+rVV10": {"each_atom's_nearest_in_the_slab_ang": ["H 2.80, H 2.92, H 2.98, N 3.04, H 3.08"], "heights_over_the_clean_slab's_highest_atom_but_H_ang": [0.86], "largest_move_of_a_slab_atom_but_H_ang": 0.04, "bader_charge_e": 0.02, "atoms'_Hirshfeld_moments_muB": [0.0], "moment_of_the_cell_muB": 0.0, "highest_filled_and_lowest_empty_level_on_the_mesh_from_the_vacuum_eV": [-4.94, -1.11]}}, "free_atom's_unpaired_electrons": {"r²SCAN+rVV10": 0.0, "PBEsol": 0.0, "rev-vdW-DF2": 0.0, "HSE06+D3(BJ)": 0.0}, "bulk_metal_cohesive_energy_eV": {"r²SCAN+rVV10": 1.69, "PBEsol": 1.58, "rev-vdW-DF2": 1.1}, "clean_slab_in_r²SCAN+rVV10": {"band_edges_from_the_vacuum_on_a_2x2_mesh_through_Gamma_eV": [-4.8, -0.71]}, "other_runs": "Those of the lone adatom, the clean slab and the other references are in this pair's record of two atoms, and each smaller cluster's in its own.", "notes_on_the_results": {"doubts": ["1 of the promising structures' relaxations didn't converge, and could have ended lower."]}, "run_times": ["relaxations with a learned potential, and not DFT, 5 runs (126 atoms): 2 to 30 s each on one shared H100.", "search for a cluster's structures on the learned potential PET-MAD-S v1.6.0 (126 atoms): 1,154 s on 8 vCPUs (AMD EPYC).", "search for a cluster's structures on the learned potential PET-OMat-S v1.0.0 (126 atoms): 699 s on 8 vCPUs (Intel Xeon).", "r²SCAN+rVV10 points of a first look at a cluster, in the DFT code, 13 runs (126 atoms): 11 to 17 s each on one H100.", "r²SCAN+rVV10 points of a first look at a cluster (first steps chosen on PET-MAD-S v1.6.0, corrected to them), in the DFT code, 4 runs (126 atoms): 20 to 25 s each on one H100.", "r²SCAN+rVV10 points of a first look at a cluster (first steps chosen on PET-OMat-S v1.0.0, corrected to them), in the DFT code, 3 runs (126 atoms): 20 to 23 s each on one H100.", "r²SCAN+rVV10 points that relax a cluster, in the DFT code, 9 runs (126 atoms): 11 to 31 s each on one H100.", "r²SCAN+rVV10 points that relax a cluster, with the search for lower states, in the DFT code, 5 runs (126 atoms): 23 to 54 s each on one H100.", "r²SCAN+rVV10 points that relax a cluster (first steps chosen on PET-MAD-S v1.6.0, corrected to them), in the DFT code (126 atoms): 58 s on one H100.", "r²SCAN+rVV10 points that relax a cluster (first steps chosen on PET-OMat-S v1.0.0, corrected to them), in the DFT code (126 atoms): 43 s on one H100.", "r²SCAN+rVV10 points that relax a cluster, with the search for lower states (first steps chosen on PET-OMat-S v1.0.0, corrected to them), in the DFT code (126 atoms): 77 s on one H100.", "PBEsol points that relax a cluster, with the search for lower states (first steps chosen on PET-OMat-S v1.0.0, corrected to them), in the DFT code (126 atoms): 44 s on one H100.", "rev-vdW-DF2 points that relax a cluster, with the search for lower states (first steps chosen on PET-OMat-S v1.0.0, corrected to them), in the DFT code (126 atoms): 78 s on one H100.", "HSE06+D3(BJ) single point of a cluster on its slab, with the search for lower states, in the DFT code, 2 runs (126 atoms): 43 to 148 s each on one H100.", "r²SCAN+rVV10 single points of a cluster lifted off its slab, with the search for lower states, in the DFT code, 2 runs (6 atoms): 11 to 17 s each on one H100.", "PBEsol points that relax a cluster, with the search for lower states, in the DFT code (126 atoms): 27 s on one H100.", "rev-vdW-DF2 points that relax a cluster, with the search for lower states, in the DFT code (126 atoms): 27 s on one H100."]}